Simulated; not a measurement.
{"material": "Pmc2₁ AlInN₂(100) [wurtzite (11-20)] on I4/mmm Ca₄P₂O(110)", "family": "junctions of semiconductors and insulators", "design": {"substrate": "Ca4P2O", "film": "AlInN2", "fit": 1}, "method": "One abrupt interface between two stoichiometric slabs in vacuum, at 0 K, with the film strained to the substrate. Indices are on the axes of each space group's standard setting. Each crystal was relaxed beforehand in r²SCAN+rVV10 in VASP. The learned potential PET-MAD ranked its faces and endings, and with D3 chose the arrangement, and but for magnetic metals and some other magnets set the film's thinning and inner displacements and each slab's far face, which DFT holds as they are. r²SCAN+rVV10 in our DFT code (PAW, 480 eV, dipole correction) relaxed up to 6 Å on each side of the interface, and the same atoms of each slab alone, for up to three pairs of endings. The values are those of the pair with the highest work of separation less the cost of its two cuts, which is the potential's less what the bare slabs gain in DFT. Band edges are those of the unstrained bulk crystals in HSE06, plus any spin–orbit shift from r²SCAN in VASP, lined up by the atoms' potentials in each slab's middle, and followed to the interface along any field there.", "check_against_measurements": {"summary": "The valence offsets were compared with published measurements on 103 pairs, whatever face was measured, and the conduction offsets on 40, many of them derived from measured gaps. They were 0.91 and 0.93 eV off (root mean square). Half of the valence offsets were within 0.38 eV, but 19 missed by over 1 eV, and the worst by 3.9 eV. Sorted afterwards, those with a face that is said to be made neutral by a partly filled plane, or with a warning of a field, did no better than predicting no change, and those with a gap of over 6 eV were about 1.2 eV off. The work and the dipole are unchecked. About a fifth of the library was added after this comparison: most of its magnets, ordered alloys and semimetals, every crystal of over 24 atoms, and those with Pr, Nd or a noble gas.", "properties": {"valence offset": {"bar": "missed, with a mean error in a change of 0.92 eV, against a bar of 0.35 and 1.76 for predicting no change", "least_change_taken_as_resolved": "0.95 eV"}, "conduction offset": {"bar": "missed, with a mean error in a change of 0.70 eV, against a bar of 0.35 and 1.42 for predicting no change", "least_change_taken_as_resolved": "0.95 eV"}}}, "known_limit": "Our DFT code often warns that a k-mesh, which is shifted off Γ, lacks the crystal's symmetry. For 107 bulk crystals with that warning, the HSE06 gaps were within 0.1 eV of VASP's. Its effect on the slabs is untested.", "warnings": ["Under this face, AlInN₂'s ordered cell has planes with unlike shares of In and Al, where a random alloy's are alike. So its bare levels and the values belong to this ordering and ending, and needn't be the alloy's.", "AlInN₂ is a small ordered cell, which stands for a crystal whose mixed atoms are usually disordered. Its gap and band edges may differ from a random one's by a few tenths of an eV.", "Nothing tests how far the two crystals would react in time, or whether this interface could be grown. Other faces, endings or oxygen contents can give very different values."], "caution": "Some of these results are doubtful; see the notes after them.", "substrate": {"formula": "Ca4P2O", "space_group": "I4/mmm", "lattice_lengths_A": [4.483, 4.483, 15.008], "face": "(110)", "cells_in_the_ending": 1, "outer_planes_before_relaxing": "Ca, Ca₂P₂O at 1.6 Å (the cut goes through a plane of Ca₂, and leaves it partly filled, with Ca)", "on_the_relaxed_bare_face": "each element's outermost atom lies at a depth of 0.0 Å for Ca, 1.2 Å for O and 1.4 Å for P", "hse06_gap_eV": 2.04, "r2scan_rvv10_gap_without_spin_orbit_coupling_eV": 1.58, "spin_orbit_coupling_included": false, "bare_ionisation_energy_eV": 2.66, "bare_electron_affinity_eV": 0.63}, "film": {"formula": "AlInN2", "space_group": "Pmc2_1", "lattice_lengths_A": [3.288, 5.762, 5.368], "face": "(100)", "cells_in_the_ending": 1, "outer_planes_before_relaxing": "In₂N₂, Al₂N₂ at 1.6 Å", "on_the_relaxed_bare_face": "each element's outermost atom lies at a depth of 0.0 Å for N, 0.0 Å for In and 1.5 Å for Al", "note": "The lattice lengths are the unstrained crystal's, and the bare levels the strained film's.", "hse06_gap_eV": 2.51, "r2scan_rvv10_gap_without_spin_orbit_coupling_eV": 1.75, "spin_orbit_coupling_included": true, "bare_ionisation_energy_eV": 5.82, "bare_electron_affinity_eV": 3.31}, "fit": "3 cells of AlInN₂(100) on 2 of Ca₄P₂O(110), with [01-1] along [1-1-1], in 95.1 Å² and 228 atoms; the film is strained by +3.4% and −0.9% in the plane and −0.7% along its normal", "values": {"valence_offset_eV": -1.04, "conduction_offset_eV": -0.56, "work_of_separation_J_per_m2": 1.44, "shortest_distance_across_A": 2.3, "interface_dipole_eV": 2.12, "alignment": "staggered (type II), with the lower conduction edge in AlInN₂ and the higher valence edge in Ca₄P₂O"}, "standard_errors": {}, "definitions": {"valence_offset_eV": "The film's valence edge less the substrate's.", "conduction_offset_eV": "The film's conduction edge less the substrate's.", "work_of_separation_J_per_m2": "The energy to part the interface into two relaxed slabs, with the film still strained.", "shortest_distance_across_A": "The shortest distance between an atom of the substrate and one of the film.", "interface_dipole_eV": "How far joining raises the film's levels against the substrate's, from where a common vacuum level puts them."}, "search": ["the learned potential PET-MAD, with D3's dispersion, relaxed 32 placings of 2 pairs of endings, and has a work of separation of 1.40 J/m² for this one", "Ca₄P₂O ends, before relaxing and in one cell of its face, in Ca, Ca₂P₂O at 1.6 Å (the cut goes through a plane of Ca₂, and leaves it partly filled, with Ca)", "AlInN₂ ends, before relaxing and in one cell of its face, in In₂N₂, Al₂N₂ at 1.6 Å", "AlInN₂'s indices are on its ordered cell's axes, and its (100) is the (11-20) face of its parent wurtzite"], "other_endings": ["in the same DFT with AlInN₂ ending in Al₂N₂, In₂N₂ at 1.6 Å, which ranks 0.36 J/m² behind: valence offset −1.86 eV, conduction offset −1.38 eV, dipole +2.27 eV and work of separation 1.08 J/m², with a bare ionisation energy of 6.80 eV for AlInN₂ and Al–O nearest across (its joined cell's furthest atom, of Ca, moved 1.18 Å)"], "bonding": "shortest distance across 2.30 Å (N–Ca, the film's atom first); contacts within 1.17 times their covalent radii and 0.7 Å of both atoms' shortest: N–Ca 7.4 per nm² at 2.30–2.79 Å, In–O 1.1 per nm² at 2.40 Å, In–P 3.2 per nm² at 2.67–2.78 Å, In–Ca 6.3 per nm² at 2.80–3.34 Å, Al–Ca 2.1 per nm² at 2.83–2.91 Å", "structure": {"cell_A": [[3.17, 7.504, 0.0], [-9.51, 7.504, 0.0], [0.0, 0.0, 51.2]], "symbols": "Ca Ca Ca P P O Ca Ca Ca Ca P P O Ca Ca Ca Ca P P O Ca Ca Ca Ca P P O Ca Ca Ca Ca P P O Ca Ca Ca Ca P P O Ca Ca Ca Ca P P O Ca Ca Ca Ca P P O Ca Ca Ca Ca P P O Ca Ca Ca Ca P P O Ca Ca Ca Ca P P O Ca Ca Ca Ca P P O Ca Al Al N N In In N N Al Al N N In In N N Al Al N N In In N N Al Al N N In In N N Al Al N N In In N N Al Al N N In In N N Al Al N N In In N N Al Al N N In In N N Al Al N N In In N N Al Al N N In In N N Al Al N N In In N N Al Al N N In In N N Al Al N N In In N N Al Al N N In In N N Al Al N N In In N N Al Al N N In In N N Al Al N N In In N N Al Al N N In In N N", "substrate_atoms": 84, "positions_from_the_learned_potential_A": [[-8.34, 7.5, 6.88], [-6.27, 10.05, 8.39], [0.07, 4.96, 8.39], [-6.22, 12.87, 8.34], [0.12, 2.13, 8.33], [-6.48, 7.5, 8.08], [-4.62, 7.5, 9.5], [-7.81, 7.5, 9.89], [-0.02, 2.57, 11.36], [-6.36, 12.44, 11.37], [0.04, 5.45, 11.36], [-6.3, 9.55, 11.36], [3.16, 7.5, 11.32], [-7.92, 7.5, 12.9], [-4.75, 7.5, 12.9], [-6.34, 10.1, 14.49], [0.0, 4.9, 14.49], [-6.34, 12.97, 14.49], [-0.0, 2.04, 14.49], [-6.34, 7.5, 14.49], [-4.75, 7.5, 16.07], [-7.92, 7.5, 16.07], [-0.0, 2.6, 17.66], [-6.34, 12.41, 17.66], [0.0, 5.46, 17.66], [-6.34, 9.55, 17.66], [0.0, 0.0, 17.66], [-7.92, 7.5, 19.24], [-4.75, 7.5, 19.24], [-6.32, 9.99, 20.74], [0.02, 4.95, 20.74], [-6.37, 12.92, 20.7], [0.08, 2.11, 20.68], [-6.32, 7.41, 20.83], [-4.65, 7.2, 22.35], [-7.85, 7.44, 22.52], [0.43, 2.67, 23.68], [-6.33, 12.29, 23.58], [0.38, 5.54, 23.7], [-6.26, 9.39, 23.84], [-0.02, 0.54, 23.78], [-5.13, 7.11, 25.42], [-2.0, 7.5, 6.88], [-3.1, 2.55, 8.39], [-6.27, 4.96, 8.39], [-3.05, 5.37, 8.34], [-3.05, 9.64, 8.33], [-0.14, 7.5, 8.08], [1.72, 7.5, 9.5], [-1.47, 7.5, 9.89], [-3.19, 10.07, 11.36], [-3.19, 4.93, 11.37], [-6.29, 5.45, 11.36], [0.04, 9.55, 11.36], [-3.18, 7.5, 11.32], [-1.58, 7.5, 12.9], [1.58, 7.5, 12.9], [-3.17, 2.6, 14.49], [-3.17, 12.41, 14.49], [-3.17, 5.46, 14.49], [-3.17, 9.55, 14.49], [-0.0, 7.5, 14.49], [1.58, 7.5, 16.07], [-1.58, 7.5, 16.07], [-3.17, 10.1, 17.66], [-3.17, 4.9, 17.66], [-6.34, 5.46, 17.66], [-0.0, 9.55, 17.66], [-3.17, 7.5, 17.66], [-1.58, 7.5, 19.24], [1.58, 7.5, 19.24], [-3.27, 2.65, 20.82], [-3.33, 12.35, 20.75], [-3.05, 5.45, 20.77], [-3.21, 9.48, 20.86], [-0.02, 7.64, 20.84], [1.69, 7.7, 22.26], [-1.45, 7.58, 22.64], [-3.44, 9.88, 24.0], [-2.53, 4.92, 24.19], [-3.5, 12.69, 23.67], [-0.02, 9.77, 24.0], [-3.17, 7.18, 24.2], [1.77, 7.66, 25.41], [-2.68, 4.62, 44.0], [0.26, 9.03, 44.01], [-3.28, 6.26, 44.32], [-3.64, 3.13, 44.3], [-0.49, 2.55, 42.77], [-1.89, 10.91, 42.76], [-1.42, 4.52, 42.63], [-5.79, 5.48, 42.65], [-2.47, 4.65, 41.01], [0.09, 8.88, 41.02], [-3.31, 6.36, 41.06], [-3.7, 3.19, 41.06], [-0.53, 2.55, 39.41], [-1.87, 10.96, 39.42], [-1.44, 4.54, 39.42], [-5.8, 5.52, 39.42], [-2.46, 4.65, 37.78], [0.07, 8.88, 37.78], [-3.33, 6.34, 37.78], [-3.69, 3.2, 37.78], [-0.53, 2.55, 36.15], [-1.87, 10.96, 36.15], [-1.44, 4.54, 36.15], [-5.8, 5.52, 36.15], [-2.46, 4.65, 34.52], [0.07, 8.88, 34.52], [-3.33, 6.34, 34.52], [-3.69, 3.2, 34.52], [-0.53, 2.55, 32.88], [-1.87, 10.96, 32.89], [-1.44, 4.54, 32.89], [-5.8, 5.52, 32.89], [-2.46, 4.65, 31.25], [0.07, 8.88, 31.25], [-3.33, 6.34, 31.25], [-3.69, 3.2, 31.25], [-0.49, 2.55, 29.65], [-1.89, 10.92, 29.6], [-1.45, 4.54, 29.63], [-5.83, 5.5, 29.71], [-2.58, 4.73, 28.1], [0.08, 8.73, 28.12], [-3.35, 6.46, 28.01], [-3.6, 3.09, 28.03], [-0.99, 2.81, 26.59], [-1.65, 10.85, 26.3], [-1.76, 4.71, 26.42], [-5.63, 5.27, 26.7], [-4.79, 9.62, 44.0], [-5.03, 6.53, 44.01], [-5.4, 11.27, 44.32], [-5.75, 8.13, 44.3], [-2.6, 7.55, 42.77], [-7.17, 8.41, 42.76], [-3.53, 9.52, 42.63], [-7.9, 10.49, 42.65], [-4.58, 9.65, 41.01], [-5.2, 6.38, 41.02], [-5.42, 11.37, 41.06], [-5.82, 8.19, 41.06], [-2.64, 7.55, 39.41], [-7.16, 8.45, 39.42], [-3.55, 9.54, 39.42], [-7.92, 10.53, 39.42], [-4.58, 9.66, 37.78], [-5.21, 6.38, 37.78], [-5.44, 11.35, 37.78], [-5.81, 8.2, 37.78], [-2.64, 7.55, 36.15], [-7.16, 8.45, 36.15], [-3.55, 9.54, 36.15], [-7.92, 10.53, 36.15], [-4.58, 9.66, 34.52], [-5.21, 6.38, 34.52], [-5.44, 11.35, 34.52], [-5.81, 8.2, 34.52], [-2.64, 7.55, 32.88], [-7.16, 8.45, 32.89], [-3.55, 9.54, 32.89], [-7.92, 10.53, 32.89], [-4.58, 9.66, 31.25], [-5.21, 6.38, 31.25], [-5.44, 11.35, 31.25], [-5.81, 8.2, 31.25], [-2.66, 7.61, 29.66], [-7.11, 8.42, 29.55], [-3.62, 9.58, 29.58], [-7.88, 10.49, 29.62], [-4.54, 9.64, 27.84], [-5.21, 6.33, 28.14], [-5.45, 11.32, 27.78], [-5.84, 8.18, 27.74], [-2.34, 7.61, 26.4], [-7.52, 8.69, 26.24], [-3.37, 9.48, 26.35], [1.14, 3.13, 26.46], [2.6, 7.12, 44.0], [-7.14, 11.53, 44.01], [-1.17, 1.26, 44.32], [1.65, 5.63, 44.3], [-4.71, 12.55, 42.77], [0.23, 5.9, 42.76], [-8.81, 7.02, 42.63], [-0.51, 7.99, 42.65], [2.81, 7.15, 41.01], [-7.31, 11.39, 41.02], [-1.19, 1.36, 41.06], [1.58, 5.69, 41.06], [-4.75, 12.56, 39.41], [0.24, 5.95, 39.42], [-8.84, 7.04, 39.42], [-0.52, 8.02, 39.42], [2.82, 7.15, 37.78], [-7.33, 11.39, 37.78], [-1.22, 1.34, 37.78], [1.59, 5.7, 37.78], [-4.75, 12.56, 36.15], [0.24, 5.95, 36.15], [-8.84, 7.04, 36.15], [-0.52, 8.02, 36.15], [2.82, 7.15, 34.52], [-7.33, 11.39, 34.52], [-1.22, 1.34, 34.52], [1.59, 5.7, 34.52], [-4.75, 12.56, 32.88], [0.24, 5.95, 32.89], [-8.84, 7.04, 32.89], [-0.52, 8.02, 32.89], [2.82, 7.15, 31.25], [-7.33, 11.39, 31.25], [-1.22, 1.34, 31.25], [1.59, 5.7, 31.25], [-4.78, 12.49, 29.57], [0.24, 5.93, 29.61], [-8.8, 7.02, 29.68], [-0.54, 7.98, 29.72], [2.9, 7.07, 28.08], [-7.36, 11.35, 27.96], [-1.2, 1.25, 28.0], [1.62, 5.65, 27.97], [-4.52, 12.66, 26.28], [0.18, 5.55, 26.35], [-8.8, 6.99, 26.51], [-0.32, 7.65, 26.66]], "relaxed_positions_A": [[-8.34, 7.5, 6.88], [-6.27, 10.05, 8.39], [0.07, 4.96, 8.39], [-6.22, 12.87, 8.34], [0.12, 2.13, 8.33], [-6.48, 7.5, 8.08], [-4.62, 7.5, 9.5], [-7.81, 7.5, 9.89], [-0.02, 2.57, 11.36], [-6.36, 12.44, 11.37], [0.04, 5.45, 11.36], [-6.3, 9.55, 11.36], [3.16, 7.5, 11.32], [-7.92, 7.5, 12.9], [-4.75, 7.5, 12.9], [-6.34, 10.1, 14.49], [0.0, 4.9, 14.49], [-6.34, 12.97, 14.49], [0.0, 2.04, 14.49], [-6.34, 7.5, 14.49], [-4.75, 7.5, 16.07], [-7.92, 7.5, 16.07], [0.0, 2.6, 17.66], [-6.34, 12.41, 17.66], [0.0, 5.46, 17.66], [-6.34, 9.55, 17.66], [0.0, 0.0, 17.66], [-7.92, 7.5, 19.24], [-4.75, 7.5, 19.24], [-6.33, 9.99, 20.73], [0.0, 4.93, 20.73], [-6.38, 12.94, 20.71], [0.09, 2.09, 20.68], [-6.32, 7.4, 20.83], [-4.65, 7.2, 22.36], [-7.85, 7.45, 22.53], [0.39, 2.67, 23.68], [-6.35, 12.26, 23.56], [0.39, 5.55, 23.7], [-6.28, 9.37, 23.87], [-0.02, 0.53, 23.8], [-5.15, 7.12, 25.44], [-2.0, 7.5, 6.88], [-3.1, 2.55, 8.39], [-6.27, 4.96, 8.39], [-3.05, 5.37, 8.34], [-3.05, 9.64, 8.33], [-0.14, 7.5, 8.08], [1.72, 7.5, 9.5], [-1.47, 7.5, 9.89], [-3.19, 10.07, 11.36], [-3.19, 4.93, 11.37], [-6.29, 5.45, 11.36], [0.04, 9.55, 11.36], [-3.18, 7.5, 11.32], [-1.58, 7.5, 12.9], [1.58, 7.5, 12.9], [-3.17, 2.6, 14.49], [-3.17, 12.41, 14.49], [-3.17, 5.46, 14.49], [-3.17, 9.55, 14.49], [0.0, 7.5, 14.49], [1.58, 7.5, 16.07], [-1.58, 7.5, 16.07], [-3.17, 10.1, 17.66], [-3.17, 4.9, 17.66], [-6.34, 5.46, 17.66], [0.0, 9.55, 17.66], [-3.17, 7.5, 17.66], [-1.58, 7.5, 19.24], [1.58, 7.5, 19.24], [-3.24, 2.65, 20.78], [-3.32, 12.35, 20.76], [-3.05, 5.46, 20.78], [-3.2, 9.47, 20.88], [-0.02, 7.7, 20.85], [1.7, 7.7, 22.27], [-1.44, 7.61, 22.65], [-3.48, 9.87, 24.02], [-2.5, 4.96, 24.19], [-3.52, 12.68, 23.7], [0.11, 9.77, 24.12], [-3.17, 7.2, 24.2], [1.8, 7.6, 25.45], [-2.69, 4.63, 44.01], [0.25, 9.04, 44.02], [-3.29, 6.28, 44.33], [-3.64, 3.14, 44.31], [-0.49, 2.56, 42.78], [-1.89, 10.92, 42.77], [-1.43, 4.53, 42.65], [-5.8, 5.5, 42.66], [-2.48, 4.66, 41.02], [0.08, 8.9, 41.03], [-3.31, 6.38, 41.08], [-3.71, 3.2, 41.07], [-0.53, 2.56, 39.43], [-1.88, 10.97, 39.43], [-1.45, 4.55, 39.43], [-5.81, 5.54, 39.43], [-2.47, 4.67, 37.8], [0.06, 8.9, 37.8], [-3.34, 6.36, 37.8], [-3.7, 3.21, 37.8], [-0.53, 2.56, 36.16], [-1.88, 10.97, 36.16], [-1.45, 4.55, 36.16], [-5.81, 5.54, 36.16], [-2.47, 4.67, 34.53], [0.06, 8.9, 34.53], [-3.34, 6.36, 34.53], [-3.7, 3.21, 34.53], [-0.53, 2.56, 32.9], [-1.88, 10.97, 32.9], [-1.45, 4.55, 32.9], [-5.81, 5.54, 32.9], [-2.47, 4.67, 31.27], [0.06, 8.9, 31.27], [-3.34, 6.36, 31.27], [-3.7, 3.21, 31.27], [-0.51, 2.56, 29.62], [-1.9, 10.93, 29.61], [-1.45, 4.55, 29.64], [-5.85, 5.5, 29.72], [-2.58, 4.74, 28.11], [0.08, 8.73, 28.12], [-3.36, 6.46, 28.02], [-3.61, 3.09, 28.05], [-1.08, 2.78, 26.51], [-1.64, 10.85, 26.3], [-1.8, 4.73, 26.43], [-5.63, 5.27, 26.72], [-4.8, 9.63, 44.01], [-5.03, 6.54, 44.02], [-5.41, 11.28, 44.33], [-5.76, 8.14, 44.31], [-2.61, 7.56, 42.78], [-7.18, 8.42, 42.77], [-3.54, 9.54, 42.65], [-7.91, 10.5, 42.66], [-4.59, 9.67, 41.02], [-5.2, 6.4, 41.03], [-5.43, 11.38, 41.08], [-5.82, 8.2, 41.07], [-2.65, 7.57, 39.43], [-7.16, 8.47, 39.43], [-3.56, 9.56, 39.43], [-7.92, 10.54, 39.43], [-4.58, 9.67, 37.8], [-5.22, 6.4, 37.8], [-5.45, 11.36, 37.8], [-5.81, 8.21, 37.8], [-2.65, 7.57, 36.16], [-7.16, 8.47, 36.16], [-3.56, 9.56, 36.16], [-7.92, 10.54, 36.16], [-4.58, 9.67, 34.53], [-5.22, 6.4, 34.53], [-5.45, 11.36, 34.53], [-5.81, 8.21, 34.53], [-2.65, 7.57, 32.9], [-7.16, 8.47, 32.9], [-3.56, 9.56, 32.9], [-7.92, 10.54, 32.9], [-4.58, 9.67, 31.27], [-5.22, 6.4, 31.27], [-5.45, 11.36, 31.27], [-5.81, 8.21, 31.27], [-2.67, 7.63, 29.67], [-7.11, 8.43, 29.55], [-3.63, 9.59, 29.59], [-7.89, 10.5, 29.64], [-4.55, 9.65, 27.85], [-5.22, 6.34, 28.16], [-5.47, 11.32, 27.78], [-5.84, 8.18, 27.74], [-2.35, 7.61, 26.42], [-7.54, 8.71, 26.24], [-3.37, 9.49, 26.36], [1.08, 3.13, 26.49], [2.6, 7.13, 44.01], [-7.15, 11.54, 44.02], [-1.18, 1.27, 44.33], [1.64, 5.64, 44.31], [-4.72, 12.56, 42.78], [0.22, 5.92, 42.77], [-8.82, 7.03, 42.65], [-0.51, 8.0, 42.66], [2.8, 7.17, 41.02], [-7.32, 11.4, 41.03], [-1.2, 1.37, 41.08], [1.57, 5.7, 41.07], [-4.76, 12.57, 39.43], [0.23, 5.97, 39.43], [-8.85, 7.06, 39.43], [-0.53, 8.04, 39.43], [2.81, 7.17, 37.8], [-7.34, 11.4, 37.8], [-1.22, 1.35, 37.8], [1.58, 5.71, 37.8], [-4.76, 12.57, 36.16], [0.23, 5.97, 36.16], [-8.85, 7.06, 36.16], [-0.53, 8.04, 36.16], [2.81, 7.17, 34.53], [-7.34, 11.4, 34.53], [-1.22, 1.35, 34.53], [1.58, 5.71, 34.53], [-4.76, 12.57, 32.9], [0.23, 5.97, 32.9], [-8.85, 7.06, 32.9], [-0.53, 8.04, 32.9], [2.81, 7.17, 31.27], [-7.34, 11.4, 31.27], [-1.22, 1.35, 31.27], [1.58, 5.71, 31.27], [-4.8, 12.49, 29.56], [0.24, 5.94, 29.6], [-8.81, 7.03, 29.7], [-0.55, 7.99, 29.74], [2.89, 7.08, 28.1], [-7.38, 11.35, 27.96], [-1.21, 1.26, 27.98], [1.63, 5.66, 27.97], [-4.53, 12.66, 26.28], [0.15, 5.53, 26.36], [-8.78, 6.99, 26.54], [-0.33, 7.64, 26.68]], "largest_force_eV_per_A": 0.065}, "notes_on_the_results": {"warnings": ["Ca₄P₂O's bare levels, and so the dipole, are those of its partly filled plane, and may be far from a real surface's. So may the line-up, where the crystals hardly bond."]}, "run_times": ["structure search with the learned potential PET-MAD and D3 (228 atoms): 543 s on 16 vCPUs (AMD EPYC).", "r²SCAN+rVV10 potentials and edges of a bulk crystal in our DFT code, 2 runs (7 to 8 atoms): 5 s each on 16 vCPUs (AMD EPYC).", "HSE06 band edges of a bulk crystal in our DFT code, 2 runs (7 to 8 atoms): 6 to 9 s each on 16 vCPUs (AMD EPYC).", "r²SCAN+rVV10 relaxation of a slab in our DFT code, 5 runs (84 to 228 atoms): 53 to 627 s each on 16 vCPUs (AMD EPYC, Intel Xeon).", "r²SCAN+rVV10 single point of a slab in our DFT code, 5 runs (84 to 228 atoms): 42 to 524 s each on 16 vCPUs (AMD EPYC, Intel Xeon)."]}